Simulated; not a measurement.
{"material": "Fm-3m TiC(100) on I4/m Ba₂CaWO₆(110)", "family": "metals on semiconductors and insulators", "design": {"substrate": "Ba2CaWO6", "film": "TiC", "fit": 1}, "method": "One abrupt interface between two stoichiometric slabs in vacuum, at 0 K, with the film strained to the substrate. Indices are on the axes of each space group's standard setting. Each crystal was relaxed beforehand in r²SCAN+rVV10 in VASP. The learned potential PET-MAD ranked its faces and endings, and with D3 chose the arrangement, and but for magnetic metals and some other magnets set the film's thinning and inner displacements and each slab's far face, which DFT holds as they are. r²SCAN+rVV10 in our DFT code (PAW, 480 eV, dipole correction) relaxed up to 6 Å on each side of the interface, and the same atoms of each slab alone, for up to three pairs of endings. The values are those of the pair with the highest work of separation less the cost of its two cuts, which is the potential's less what the bare slabs gain in DFT. Band edges are those of the unstrained bulk crystals in HSE06, plus any spin–orbit shift from r²SCAN in VASP, lined up by the atoms' potentials in each slab's middle, and followed to the interface along any field there.", "check_against_measurements": {"summary": "The barriers were compared with published measurements on 249 pairs, whatever face was measured and with a pair's two barriers related by its measured gap, and were 0.45 eV off for electrons and 0.53 for holes (root mean square), with the largest misses on wide gaps. Their differences between two substrates under one metal beat predicting none, though for electrons only narrowly without the gaps of over 5 eV, but those between two metals on one substrate didn't: they were 0.44 eV off against 0.38, though 70% of those measured at 0.2 eV or more had the right sign. The works were compared with those of 62 pairs, mostly from liquid drops on ceramics or glass and then raised by 28% (the median by which the solid metals' calculated surface energies exceed their liquids' measured surface tensions), and were 0.76 J/m² too high on average, most of all on nitrides, SiC and diamond, and their differences were worse than predicting none (1.04 against 0.54 J/m²). The dipole is unchecked. Where two metals' barriers were calculated to differ by 0.65 eV or more, the measured difference was typically a third of that, so a ranking of metals is the calculation's, and may not hold in real contacts. The 25 electron barriers that were calculated at 0.6 eV or less, with 1.5 eV or more for holes, were 0.5 eV too low on average. About a fifth of the library was added after this comparison: most of its magnets, ordered alloys and semimetals, every crystal of over 24 atoms, and those with Pr, Nd or a noble gas. Eleven electron barriers with those metals, seven of them Cr's, were then 0.77 eV off, or 0.43 without Cr on BN, which was 2.2 eV too low. Three more were stopped unfinished.", "properties": {"electron barrier": {"bar": "missed, with an error in a change of substrate of 0.63 eV, against a bar of 0.40 and 1.31 for predicting no change", "least_change_taken_as_resolved": "0.65 eV"}, "hole barrier": {"bar": "missed, with an error in a change of substrate of 0.80 eV, against a bar of 0.40 and 1.71 for predicting no change", "least_change_taken_as_resolved": "0.8 eV"}}, "failed": {"a barrier's change between two metals on one substrate": "an error of 0.44 eV, against a bar of 0.40 and 0.38 for predicting no change", "work of separation": "an error in a change of 1.04 J/m², against a bar of 0.45 and 0.54 for predicting no change"}}, "warnings": ["Nothing tests how far the two crystals would react in time, or whether this interface could be grown. Other faces, endings or oxygen contents can give very different values."], "caution": "Some of these results are doubtful; see the notes after them.", "substrate": {"formula": "Ba2CaWO6", "space_group": "I4/m", "lattice_lengths_A": [5.925, 5.925, 8.382], "face": "(110)", "cells_in_the_ending": 1, "outer_planes_before_relaxing": "CaWO₄, Ba₂O at 2.1 Å, O at 2.3 Å", "on_the_relaxed_bare_face": "each element's outermost atom lies at a depth of 0.0 Å for Ca, 0.1 Å for O, 0.4 Å for W and 2.2 Å for Ba", "hse06_gap_eV": 4.25, "r2scan_rvv10_gap_without_spin_orbit_coupling_eV": 3.27, "spin_orbit_coupling_included": true, "bare_ionisation_energy_eV": 6.35, "bare_electron_affinity_eV": 2.11}, "film": {"formula": "TiC", "space_group": "Fm-3m", "lattice_lengths_A": [4.326, 4.326, 4.326], "face": "(100)", "cells_in_the_ending": 1, "outer_planes_before_relaxing": "TiC, TiC at 2.2 Å", "on_the_relaxed_bare_face": "each element's outermost atom lies at a depth of 0.0 Å for C and 0.1 Å for Ti", "note": "The lattice lengths are the unstrained crystal's, and the bare levels the strained film's.", "bare_work_function_eV": 4.56}, "fit": "4 cells of TiC(100) on 1 of Ba₂CaWO₆(110), with [01-1] along [1-11], in 35.1 Å² and 98 atoms; the film is strained by −3.1% and −3.2% in the plane and +1.7% along its normal", "values": {"electron_barrier_eV": 1.45, "hole_barrier_eV": 2.8, "work_of_separation_J_per_m2": 2.01, "shortest_distance_across_A": 2.08, "interface_dipole_eV": 1.01}, "standard_errors": {}, "definitions": {"electron_barrier_eV": "The substrate's conduction edge less the Fermi level.", "hole_barrier_eV": "The Fermi level less the substrate's valence edge.", "work_of_separation_J_per_m2": "The energy to part the interface into two relaxed slabs, with the film still strained.", "shortest_distance_across_A": "The shortest distance between an atom of the substrate and one of the film.", "interface_dipole_eV": "How far joining raises the film's levels against the substrate's, from where a common vacuum level puts them."}, "search": ["the learned potential PET-MAD, with D3's dispersion, relaxed 32 placings of 2 pairs of endings, and has a work of separation of 2.22 J/m² for this one", "Ba₂CaWO₆ ends, before relaxing and in one cell of its face, in CaWO₄, Ba₂O at 2.1 Å, O at 2.3 Å", "TiC ends, before relaxing and in one cell of its face, in TiC, TiC at 2.2 Å"], "other_endings": ["in the same DFT with Ba₂CaWO₆ ending in Ba₂O, O at 0.3 Å, CaWO₄ at 2.3 Å, which ranks 0.76 J/m² behind: electron barrier 0.88 eV, hole barrier 3.36 eV, dipole +2.62 eV and work of separation 1.26 J/m², with a bare ionisation energy of 5.30 eV for Ba₂CaWO₆ and Ti–O nearest across (its joined cell's furthest atom, of Ti, moved 0.47 Å)"], "bonding": "shortest distance across 2.08 Å (C–W, the film's atom first); contacts within 1.17 times their covalent radii and 0.7 Å of both atoms' shortest: C–W 2.8 per nm² at 2.08 Å, Ti–O 11.4 per nm² at 2.16–2.19 Å, C–Ca 2.8 per nm² at 2.37 Å", "structure": {"cell_A": [[5.926, 0.0, 0.0], [-0.002, 5.926, 0.0], [0.0, 0.0, 46.08]], "symbols": "O Ba Ba O O Ca W O O O O Ba Ba O O Ca W O O O O Ba Ba O O Ca W O O O O Ba Ba O O Ca W O O O O Ba Ba O O Ca W O O O Ti C Ti C Ti C Ti C Ti C Ti C Ti C Ti C Ti C Ti C Ti C Ti C Ti C Ti C Ti C Ti C Ti C Ti C Ti C Ti C Ti C Ti C Ti C Ti C", "substrate_atoms": 50, "positions_from_the_learned_potential_A": [[5.61, 5.6, 6.92], [3.12, 5.89, 7.26], [5.89, 3.13, 7.25], [3.06, 3.05, 7.27], [1.6, 1.62, 9.08], [0.02, 0.02, 9.14], [2.96, 2.96, 9.18], [4.31, 1.59, 9.2], [1.61, 4.33, 9.2], [4.33, 4.31, 9.34], [2.88, 2.88, 11.11], [0.0, 2.97, 11.31], [2.97, 0.0, 11.31], [0.05, 0.05, 11.47], [4.57, 4.57, 13.33], [2.96, 2.96, 13.38], [-0.0, 5.93, 13.38], [1.36, 4.57, 13.38], [4.57, 1.36, 13.38], [1.36, 1.36, 13.44], [5.89, 5.89, 15.3], [2.96, 5.93, 15.48], [-0.0, 2.96, 15.48], [3.0, 3.0, 15.65], [1.6, 1.6, 17.52], [-0.0, 5.93, 17.57], [2.96, 2.96, 17.57], [4.32, 1.6, 17.57], [1.6, 4.32, 17.57], [4.32, 4.32, 17.62], [2.92, 2.92, 19.49], [-0.0, 2.96, 19.67], [2.96, 5.93, 19.67], [0.04, 0.04, 19.84], [4.5, 4.63, 21.72], [2.96, 2.96, 21.77], [5.93, 0.0, 21.73], [1.29, 4.5, 21.78], [4.64, 1.42, 21.78], [1.42, 1.29, 21.83], [5.88, 5.88, 23.66], [2.97, 0.01, 23.89], [5.92, 2.97, 23.89], [2.98, 2.97, 24.09], [1.6, 1.61, 25.99], [5.93, 0.01, 25.81], [2.96, 2.98, 26.01], [4.32, 1.6, 26.0], [1.6, 4.34, 25.99], [4.33, 4.33, 26.0], [2.96, 0.01, 39.05], [1.48, 1.49, 39.16], [1.48, 1.49, 36.92], [2.96, 0.01, 36.95], [2.96, 0.01, 34.75], [1.48, 1.49, 34.76], [1.48, 1.49, 32.56], [2.96, 0.01, 32.57], [2.96, 0.01, 30.37], [1.48, 1.49, 30.36], [1.47, 1.48, 28.17], [2.96, 0.01, 28.22], [5.93, 0.01, 39.05], [4.44, 1.49, 39.16], [4.44, 1.49, 36.92], [5.92, 0.01, 36.95], [5.93, 0.01, 34.75], [4.44, 1.49, 34.76], [4.44, 1.49, 32.56], [5.92, 0.01, 32.56], [5.92, 0.01, 30.39], [4.44, 1.49, 30.37], [4.46, 1.48, 28.17], [5.93, 0.01, 28.2], [2.96, 2.97, 39.05], [1.48, 4.45, 39.16], [1.48, 4.45, 36.92], [2.96, 2.97, 36.95], [2.96, 2.97, 34.75], [1.48, 4.45, 34.76], [1.48, 4.45, 32.56], [2.96, 2.97, 32.57], [2.96, 2.97, 30.39], [1.48, 4.45, 30.37], [1.47, 4.47, 28.17], [2.96, 2.97, 28.13], [5.92, 2.97, 39.05], [4.44, 4.45, 39.16], [4.44, 4.45, 36.92], [5.92, 2.97, 36.95], [5.92, 2.97, 34.75], [4.44, 4.45, 34.76], [4.44, 4.45, 32.56], [5.92, 2.97, 32.57], [5.92, 2.97, 30.37], [4.44, 4.45, 30.37], [4.46, 4.47, 28.17], [5.92, 2.97, 28.22]], "relaxed_positions_A": [[5.61, 5.6, 6.92], [3.12, 5.89, 7.26], [5.89, 3.13, 7.25], [3.06, 3.05, 7.27], [1.6, 1.62, 9.08], [0.02, 0.02, 9.14], [2.96, 2.96, 9.18], [4.31, 1.59, 9.2], [1.61, 4.33, 9.2], [4.33, 4.31, 9.34], [2.88, 2.88, 11.11], [0.0, 2.97, 11.31], [2.97, 0.0, 11.31], [0.05, 0.05, 11.47], [4.57, 4.57, 13.33], [2.96, 2.96, 13.38], [-0.0, 5.93, 13.38], [1.36, 4.57, 13.38], [4.57, 1.36, 13.38], [1.36, 1.36, 13.44], [5.89, 5.89, 15.3], [2.96, 5.93, 15.48], [-0.0, 2.96, 15.48], [3.0, 3.0, 15.65], [1.6, 1.6, 17.52], [-0.0, 5.93, 17.57], [2.96, 2.96, 17.57], [4.32, 1.6, 17.57], [1.6, 4.32, 17.57], [4.32, 4.32, 17.62], [2.92, 2.92, 19.49], [-0.0, 2.96, 19.67], [2.96, 5.93, 19.67], [0.04, 0.04, 19.84], [4.44, 4.7, 21.71], [2.96, 2.96, 21.78], [5.93, -0.0, 21.74], [1.22, 4.44, 21.76], [4.7, 1.48, 21.77], [1.48, 1.22, 21.83], [5.87, 5.88, 23.66], [2.97, -0.0, 23.93], [5.93, 2.97, 23.93], [2.98, 2.99, 24.07], [1.6, 1.61, 25.99], [5.93, 0.0, 25.82], [2.97, 2.97, 26.02], [4.33, 1.6, 26.01], [1.61, 4.33, 26.01], [4.34, 4.33, 26.02], [2.97, 0.0, 39.06], [1.48, 1.49, 39.18], [1.48, 1.49, 36.93], [2.97, 0.0, 36.96], [2.97, 0.01, 34.76], [1.48, 1.48, 34.78], [1.49, 1.49, 32.57], [2.97, 0.0, 32.58], [2.97, 0.0, 30.38], [1.49, 1.49, 30.37], [1.48, 1.48, 28.18], [2.97, 0.0, 28.23], [5.93, 0.0, 39.06], [4.45, 1.49, 39.18], [4.45, 1.49, 36.93], [5.93, 0.0, 36.96], [5.93, 0.01, 34.76], [4.45, 1.48, 34.78], [4.45, 1.49, 32.57], [5.93, 0.0, 32.57], [5.93, 0.0, 30.4], [4.45, 1.49, 30.37], [4.46, 1.48, 28.18], [5.93, 0.0, 28.19], [2.97, 2.97, 39.06], [1.48, 4.45, 39.18], [1.48, 4.45, 36.93], [2.96, 2.97, 36.96], [2.96, 2.97, 34.76], [1.48, 4.45, 34.78], [1.48, 4.45, 32.57], [2.97, 2.97, 32.57], [2.97, 2.97, 30.39], [1.49, 4.45, 30.37], [1.48, 4.46, 28.18], [2.97, 2.97, 28.1], [5.93, 2.97, 39.06], [4.45, 4.45, 39.18], [4.45, 4.45, 36.93], [5.93, 2.97, 36.96], [5.93, 2.97, 34.76], [4.45, 4.45, 34.78], [4.45, 4.45, 32.57], [5.93, 2.97, 32.58], [5.93, 2.97, 30.38], [4.44, 4.45, 30.37], [4.46, 4.46, 28.17], [5.93, 2.97, 28.23]], "largest_force_eV_per_A": 0.023}, "notes_on_the_results": {"known_limit": "Against measurements of liquid metals on crystals with a gap, this method's works of separation did worse than predicting no change. They are those of ideal, clean faces, and can be many times the measured ones, above all on diamond, SiC and nitrides. Our DFT code often warns that a k-mesh, which is shifted off Γ, lacks the crystal's symmetry. For 107 bulk crystals with that warning, the HSE06 gaps were within 0.1 eV of VASP's. Its effect on the slabs is untested. "}, "run_times": ["structure search with the learned potential PET-MAD and D3 (98 atoms): 219 s on 16 vCPUs (AMD EPYC).", "r²SCAN+rVV10 potentials and edges of a bulk crystal in our DFT code (10 atoms): 16 s on 16 vCPUs (Intel Xeon).", "HSE06 band edges of a bulk crystal in our DFT code (10 atoms): 11 s on 16 vCPUs (AMD EPYC).", "r²SCAN+rVV10 relaxation of a slab in our DFT code, 5 runs (48 to 98 atoms): 55 to 368 s each on 16 vCPUs (AMD EPYC).", "r²SCAN+rVV10 single point of a slab in our DFT code, 5 runs (48 to 98 atoms): 29 to 209 s each on 16 vCPUs (AMD EPYC, Intel Xeon)."]}